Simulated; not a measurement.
{"formula": "CaCu2In3", "space_group": "Cmcm", "property": "Bader charges", "method": {"name": "r²SCAN, with Bader's analysis of the density", "program": "our DFT code", "known_error": "In our tests on over 100 crystals, our DFT code's and VASP's mean charges of an element differed by 0.01 e in the median, and by about 0.3 e at most, in perchlorates, where our DFT code's match a calculation with all the electrons."}, "notes": ["Sites are numbered by element in the order of the structure's list, and are given only where an element's atoms differ by 0.05 e or more.", "A Bader charge is not an oxidation state: in a salt it's usually smaller, and in an alloy it also counts how the atoms share the space.", "Our own script averages the atoms' charges, and gives any maximum of the density on a bond between two like atoms of a non-metal or metalloid to those atoms.", "Electrons between the atoms, as in an electride, count as an atom's unless the density has a maximum there."], "values": {"mean_charges_e": {"Ca": 1.38, "Cu": -0.34, "In": -0.23}, "charges_of_unlike_sites_e": {"In1": -0.13, "In2": -0.29}, "mean_basin_volumes_Å3": {"Ca": 16.6, "Cu": 17.3, "In": 25.6}}, "structure": {"cell": {"a": 10.558, "b": 8.924, "c": 5.433}, "sites": [["Ca", "4c", 0, 0.1557, 0.25], ["Cu", "8e", 0.2779, 0, 0], ["In", "4c", 0, 0.5464, 0.25], ["In", "8g", 0.1835, 0.7783, 0.25]], "relaxed_in": "r²SCAN", "starting_structure": "a guess, made by putting other elements into a known structure and scaling its cell"}, "ground_state": {"method": "r²SCAN", "program": "our DFT code", "energy_above_hull_meV_per_atom": 105, "magnetic_order": "none"}, "run_times": {"this_property": ["Our DFT code, r²SCAN single point with Bader charges (12 atoms, 360 k-points): 15 s on 16 vCPUs (AMD EPYC)."]}}